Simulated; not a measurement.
{"series": "Pairs of As on a site of N with a defect between the sites in wurtzite GaN, at the charge +1", "what_changes": "the partner", "about": "These values are gathered from the members' own records, and the series may have further members that aren't given here. A pair of members is compared in the methods that have both. The methods disagree on it if two put it in opposite orders, each by more than any stated margin, and it's otherwise too close to tell if one is within that margin. Signs are counted likewise. A percentage is null where the mean size is within the margin. Agreement between methods doesn't show that they're right.", "quantities": [{"quantity": "the relaxation volume with the Fermi level tied to the conduction band's edge, in Å³", "methods_and_checks": ["Plane-wave PAW DFT, from supercells' stresses, with each method on its own lattice. Against measurements, and as a share of their mean size, HSE06 missed the volumes of 12 dopants in Si, Ge, GaAs and diamond by 20% on average, the pressure shifts of 16 levels in Si, Ge, GaAs and InP by 19%, and the traceless dipoles of 6 defects in Si and diamond by 26%, with every clear sign right. Most of those levels' shifts are largely the band's own. No other host was checked, and so no oxide or nitride."], "members": [{"member": "an interstitial Ga", "HSE06": 44.0, "DD-r²SCAN": 43.2, "r²SCAN": 43.8}, {"member": "an interstitial H", "HSE06": 28.6, "DD-r²SCAN": 27.9, "r²SCAN": 28.5}, {"member": "an interstitial Li", "HSE06": 28.0, "DD-r²SCAN": 27.6, "r²SCAN": 28.0}], "agreement": {"margin": 0.7, "all methods": {"on_each_member's_sign": {"agree": 3, "disagree": 0}, "on_each_pair's_order": {"agree": 2, "disagree": 0, "too_close_to_tell": 1}}, "DD-r²SCAN against HSE06": {"on_each_member's_sign": {"agree": 3, "disagree": 0}, "on_each_pair's_order": {"agree": 2, "disagree": 0, "too_close_to_tell": 1}, "mean_difference": -0.633, "mean_absolute_difference_as_percent_of_the_mean_size": 1.9, "mean_absolute_difference_in_changes_between_members_as_percent_of_their_mean_size": 2.5}, "r²SCAN against HSE06": {"on_each_member's_sign": {"agree": 3, "disagree": 0}, "on_each_pair's_order": {"agree": 2, "disagree": 0, "too_close_to_tell": 1}, "mean_difference": -0.1, "mean_absolute_difference_as_percent_of_the_mean_size": 0.3, "mean_absolute_difference_in_changes_between_members_as_percent_of_their_mean_size": 1.3}}}]}